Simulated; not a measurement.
{"title": "Si dissolved in Ti₂AlN", "series": ["Guests in Ti₂AlN, between the sites", "Guests in Ti₂AlN, on the Al site", "Guests in Ti₂AlN, on the N site", "Guests in Ti₂AlN, on the Ti site", "Si in conducting nitrides, between the sites", "Si in conducting nitrides, on a metal's site", "Si in conducting nitrides, on a non-metal's site"], "method": "Plane-wave PAW DFT in our DFT code, in a neutral periodic cell of the ideal crystal, of fixed size, at 0 K, with no zero-point energy or spin–orbit coupling. The learned potential PET-OMat-S 1.0 proposed starting structures, and gives none of the values. r²SCAN relaxed them with quicker settings: a 2×2×2 k-mesh, a smearing of 0.2 eV, coarser grids, larger cores for a host's late metals, and plane waves that fade out around 390 eV. r²SCAN's energies are single points at those structures, on a 6×6×5 mesh (interpolated from a coarser one) with that cutoff at 510 eV and a search for lower electronic and magnetic states, and are extrapolated from a smearing of 0.1 eV to none. PBEsol, RPBE and optB86b-vdW gave single points on the coarse mesh, with spin only where r²SCAN has moments and with those structures stretched to each one's own lattice, and take r²SCAN's correction for the mesh.", "definitions": "A solution energy is that of putting one guest atom in the crystal, and is positive where that costs energy. The guest comes from diamond-cubic Si. A removed host atom joins its own pure element (hexagonal close-packed Ti; face-centred cubic Al; N₂ gas), so energies for different sites aren't for one equilibrium. A relaxation volume is by how much the defect would swell the crystal at a fixed shape (which the bulk modulus also assumes), from the cell's pressure. The strain energy is roughly what that swelling would take off the solution energy, and hasn't been taken off.", "known_errors": "These solution energies haven't been checked against measurements. In tests, a final mesh 1.6 times as dense moved 9 solution energies by 0.03 eV on average (0.9% of their size, and 0.06 eV at most). Cells of twice the size moved 15 solution energies by 0.05 eV on average (1.4% of their size, and 0.19 eV at most). VASP in our DFT code's place moved 9 solution energies by 0.01 eV on average (0.3% of their size, and 0.03 eV at most).", "host": {"name": "Ti₂AlN", "structure": "layered MAX phase", "space_group": "P6_3/mmc (194)", "r²SCAN lattice constants, Å": [2.977, 2.977, 13.621], "r²SCAN bulk modulus, GPa": 167, "supercell": "128 sites, at least 11.91 Å from their images", "formation energy, eV per atom": {"r²SCAN": -1.3, "PBEsol": -1.29, "RPBE": -1.07, "optB86b-vdW": -1.28}, "r²SCAN mean Bader charges, e": {"Ti": 1.36, "Al": -0.84, "N": -1.88}}, "sites": {"on the Ti site": {"solution energy, eV": {"against pure Ti": {"r²SCAN": 3.9, "PBEsol": 3.48, "RPBE": 3.62, "optB86b-vdW": 3.65}}, "agreement": "r²SCAN, PBEsol, RPBE and optB86b-vdW put it from 3.48 to 3.90 eV, a spread of 11% of r²SCAN's value.", "in r²SCAN": {"guest's nearest atoms' distances, Å": {"N": [1.97, 1.97, 1.97]}, "guest's moment, μB": 0.0, "relaxation volume, Å³": -4.6, "those distances in the perfect crystal, Å": {"N": [2.08, 2.08, 2.08]}, "guest's distance from the site, Å": 0.04, "largest move of a host atom, Å": 0.09, "strain energy of the fixed cell, eV": 0.01, "atoms around the guest (x y z from it, Å)": "N 0.00 1.63 1.10; N 1.41 -0.82 1.10; N -1.42 -0.82 1.10; Al 1.46 0.84 -2.29; Al -1.47 0.84 -2.29; Al 0.00 -1.69 -2.29; Ti 1.49 0.86 2.32; Ti -0.01 -1.73 2.32; Ti -1.50 0.86 2.32; Ti -1.47 -2.55 -0.04; Ti -2.94 0.01 -0.04; Ti 1.47 -2.56 -0.04; Ti -1.48 2.55 -0.04; Ti 2.95 0.01 -0.04; Ti 1.48 2.55 -0.04"}}, "on the Al site": {"solution energy, eV": {"against pure Al": {"r²SCAN": -0.08, "PBEsol": -0.32, "RPBE": -0.1, "optB86b-vdW": -0.2}}, "agreement": "r²SCAN, PBEsol, RPBE and optB86b-vdW put it from -0.32 to -0.08 eV, a spread of 300% of r²SCAN's value.", "in r²SCAN": {"guest's nearest atoms' distances, Å": {"Ti": [2.78, 2.78, 2.78, 2.78, 2.78, 2.78], "Al": [3.0, 3.0, 3.0, 3.0, 3.0, 3.0]}, "guest's Bader charge, e": -1.64, "guest's Bader volume, Å³": 24.4, "guest's moment, μB": 0.0, "relaxation volume, Å³": -4.2, "those distances in the perfect crystal, Å": {"Ti": [2.82, 2.82, 2.82, 2.82, 2.82, 2.82], "Al": [2.98, 2.98, 2.98, 2.98, 2.98, 2.98]}, "guest's distance from the site, Å": 0.0, "largest move of a host atom, Å": 0.05, "strain energy of the fixed cell, eV": 0.01, "atoms around the guest (x y z from it, Å)": "Ti -1.47 -0.85 2.19; Ti -1.47 -0.85 -2.19; Ti 1.48 -0.85 2.20; Ti 0.00 1.71 2.20; Ti 0.01 1.71 -2.20; Ti 1.48 -0.85 -2.20; Al 1.48 -2.61 0.00; Al -1.52 2.59 0.00; Al -3.00 0.02 0.00; Al -1.48 -2.61 0.00; Al 1.52 2.59 0.00; Al 3.00 0.02 0.00"}}, "on the N site": {"solution energy, eV": {"against pure N": {"r²SCAN": 5.97, "PBEsol": 5.81, "RPBE": 4.99, "optB86b-vdW": 5.81}}, "agreement": "r²SCAN, PBEsol, RPBE and optB86b-vdW put it from 4.99 to 5.97 eV, a spread of 16% of r²SCAN's value.", "in r²SCAN": {"guest's nearest atoms' distances, Å": {"Ti": [2.28, 2.28, 2.28, 2.28, 2.28, 2.28]}, "guest's Bader charge, e": -1.48, "guest's Bader volume, Å³": 18.0, "guest's moment, μB": 0.0, "relaxation volume, Å³": 17.3, "those distances in the perfect crystal, Å": {"Ti": [2.08, 2.08, 2.08, 2.08, 2.08, 2.08]}, "guest's distance from the site, Å": 0.0, "largest move of a host atom, Å": 0.21, "strain energy of the fixed cell, eV": 0.09, "atoms around the guest (x y z from it, Å)": "Ti 0.00 -1.91 -1.24; Ti 0.00 1.91 1.24; Ti -1.65 0.96 -1.24; Ti 1.65 -0.96 1.24; Ti -1.65 -0.96 1.24; Ti 1.66 0.96 -1.24; N -3.03 0.00 0.00; N -1.51 2.62 0.00; N -1.51 -2.62 0.00; N 1.52 2.62 0.00; N 3.03 0.00 0.00; N 1.52 -2.62 0.00"}}, "added, as an interstitial": {"solution energy, eV": {"r²SCAN": 1.39, "PBEsol": 1.36, "RPBE": 1.43, "optB86b-vdW": 1.38}, "agreement": "r²SCAN, PBEsol, RPBE and optB86b-vdW put it from 1.36 to 1.43 eV, a spread of 5% of r²SCAN's value.", "in r²SCAN": {"form": "The guest lies off the sites, 1.72 Å from the nearest.", "guest's nearest atoms' distances, Å": {"Al": [2.28, 2.29, 2.29], "Ti": [2.72, 2.72, 2.72, 2.72, 2.73, 2.73]}, "guest's Bader charge, e": -2.95, "guest's Bader volume, Å³": 25.7, "guest's moment, μB": 0.0, "relaxation volume, Å³": 8.4, "atoms around the guest (x y z from it, Å)": "Al 1.98 1.13 0.00; Al -0.02 -2.29 0.00; Al -1.97 1.15 0.00; Ti 1.47 -0.85 2.13; Ti 0.00 1.69 2.13; Ti 1.47 -0.85 -2.13; Ti 0.00 1.69 -2.13; Ti -1.47 -0.85 2.14; Ti -1.47 -0.85 -2.14; N 0.00 0.00 3.38; N 0.00 0.00 -3.38", "strain energy of the fixed cell, eV": 0.02}}}, "run_times": ["r²SCAN relaxation of the perfect supercell, in our DFT code (128 atoms): 70 s on 16 vCPUs (AMD EPYC).", "r²SCAN single points at the full cutoff, on the fine mesh with a search for lower electronic states, and on the coarse mesh, in our DFT code, 7 runs (128 to 129 atoms): 348 to 3,566 s each on 32 vCPUs (AMD EPYC, Intel Xeon).", "single points in PBEsol, RPBE, optB86b-vdW, in our DFT code, 5 runs (128 to 129 atoms): 147 to 1,026 s each on 8 vCPUs (AMD EPYC, Intel Xeon).", "relaxations of a reference crystal or molecule in each functional, in our DFT code, 10 runs (1 to 8 atoms): 6 to 39 s each on 8 vCPUs (AMD EPYC, Intel Xeon).", "a search for single sites' forms with the learned potential PET-OMat-S 1.0, which only proposes structures, 3 runs (128 atoms): 81 to 113 s each on 4 vCPUs (AMD EPYC).", "r²SCAN relaxations of one site, in our DFT code, 3 runs (128 atoms): 83 to 88 s each on 8 vCPUs (AMD EPYC).", "a search for forms and paths with the learned potential PET-OMat-S 1.0, which only proposes structures (129 atoms): 1,001 s on 8 vCPUs (AMD EPYC).", "a stretch of the search for the lowest path, which is many r²SCAN relaxations and elastic bands, in our DFT code, 3 runs (129 atoms): 3 to 3,549 s each on 16 vCPUs (AMD EPYC, Intel Xeon).", "single points in HSE06, in our DFT code (129 atoms): 84 s on one H100."]}